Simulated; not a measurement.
{"material": "Im-3 IrP₃(100) on Fm-3m AgBr(100)", "family": "junctions of semiconductors and insulators", "design": {"substrate": "AgBr", "film": "IrP3", "fit": 1}, "method": "One abrupt interface between two stoichiometric slabs in vacuum, at 0 K, with the film strained to the substrate. Indices are on the axes of each space group's standard setting. Each crystal was relaxed beforehand in r²SCAN+rVV10 in VASP. The learned potential PET-MAD ranked its faces and endings, and with D3 chose the arrangement, and but for magnetic metals and some other magnets set the film's thinning and inner displacements and each slab's far face, which DFT holds as they are. r²SCAN+rVV10 in our DFT code (PAW, 480 eV, dipole correction) relaxed up to 6 Å on each side of the interface, and the same atoms of each slab alone, for up to three pairs of endings. The values are those of the pair with the highest work of separation less the cost of its two cuts, which is the potential's less what the bare slabs gain in DFT. Band edges are those of the unstrained bulk crystals in HSE06, plus any spin–orbit shift from r²SCAN in VASP, lined up by the atoms' potentials in each slab's middle, and followed to the interface along any field there.", "check_against_measurements": {"summary": "The valence offsets were compared with published measurements on 103 pairs, whatever face was measured, and the conduction offsets on 40, many of them derived from measured gaps. They were 0.91 and 0.93 eV off (root mean square). Half of the valence offsets were within 0.38 eV, but 19 missed by over 1 eV, and the worst by 3.9 eV. Sorted afterwards, those with a face that is said to be made neutral by a partly filled plane, or with a warning of a field, did no better than predicting no change, and those with a gap of over 6 eV were about 1.2 eV off. The work and the dipole are unchecked. About a fifth of the library was added after this comparison: most of its magnets, ordered alloys and semimetals, every crystal of over 24 atoms, and those with Pr, Nd or a noble gas.", "properties": {"valence offset": {"bar": "missed, with a mean error in a change of 0.92 eV, against a bar of 0.35 and 1.76 for predicting no change", "least_change_taken_as_resolved": "0.95 eV"}, "conduction offset": {"bar": "missed, with a mean error in a change of 0.70 eV, against a bar of 0.35 and 1.42 for predicting no change", "least_change_taken_as_resolved": "0.95 eV"}}}, "known_limit": "Our DFT code often warns that a k-mesh, which is shifted off Γ, lacks the crystal's symmetry. For 107 bulk crystals with that warning, the HSE06 gaps were within 0.1 eV of VASP's. Its effect on the slabs is untested.", "warnings": ["Nothing tests how far the two crystals would react in time, or whether this interface could be grown. Other faces, endings or oxygen contents can give very different values."], "caution": "Some of these results are doubtful; see the notes after them.", "substrate": {"formula": "AgBr", "space_group": "Fm-3m", "lattice_lengths_A": [5.74, 5.74, 5.74], "face": "(100)", "cells_in_the_ending": 1, "outer_planes_before_relaxing": "AgBr, AgBr at 2.9 Å", "on_the_relaxed_bare_face": "each element's outermost atom lies at a depth of 0.0 Å for Br and 0.5 Å for Ag", "hse06_gap_eV": 1.94, "r2scan_rvv10_gap_without_spin_orbit_coupling_eV": 1.24, "spin_orbit_coupling_included": true, "bare_ionisation_energy_eV": 6.23, "bare_electron_affinity_eV": 4.28}, "film": {"formula": "IrP3", "space_group": "Im-3", "lattice_lengths_A": [8.019, 8.019, 8.019], "face": "(100)", "cells_in_the_ending": 1, "outer_planes_before_relaxing": "P₂, P₄ at 1.1 Å, Ir₄ at 2.0 Å, P₄ at 2.9 Å (the cut goes through a plane of P₄, and leaves it partly filled, with P₂)", "on_the_relaxed_bare_face": "each element's outermost atom lies at a depth of 0.0 Å for P and 1.4 Å for Ir", "note": "The lattice lengths are the unstrained crystal's, and the bare levels the strained film's.", "hse06_gap_eV": 0.7, "r2scan_rvv10_gap_without_spin_orbit_coupling_eV": 0.28, "spin_orbit_coupling_included": true, "bare_ionisation_energy_eV": 4.92, "bare_electron_affinity_eV": 4.23}, "fit": "1 cell of IrP₃(100) on 4 of AgBr(100), with [010] along [011], in 65.9 Å² and 160 atoms; the film is strained by +1.2% and +1.2% in the plane and −0.6% along its normal", "values": {"valence_offset_eV": 1.13, "conduction_offset_eV": -0.12, "work_of_separation_J_per_m2": 0.68, "shortest_distance_across_A": 2.39, "interface_dipole_eV": -0.18, "alignment": "between types I and II, as the two conduction edges are nearly level"}, "standard_errors": {}, "definitions": {"valence_offset_eV": "The film's valence edge less the substrate's.", "conduction_offset_eV": "The film's conduction edge less the substrate's.", "work_of_separation_J_per_m2": "The energy to part the interface into two relaxed slabs, with the film still strained.", "shortest_distance_across_A": "The shortest distance between an atom of the substrate and one of the film.", "interface_dipole_eV": "How far joining raises the film's levels against the substrate's, from where a common vacuum level puts them."}, "search": ["the learned potential PET-MAD, with D3's dispersion, relaxed 32 placings, and has a work of separation of 0.78 J/m² for this one", "AgBr ends, before relaxing and in one cell of its face, in AgBr, AgBr at 2.9 Å", "IrP₃ ends, before relaxing and in one cell of its face, in P₂, P₄ at 1.1 Å, Ir₄ at 2.0 Å, P₄ at 2.9 Å (the cut goes through a plane of P₄, and leaves it partly filled, with P₂)"], "other_endings": [], "bonding": "shortest distance across 2.39 Å (P–Br, the film's atom first); contacts within 1.17 times their covalent radii and 0.7 Å of both atoms' shortest: P–Br 1.5 per nm² at 2.39 Å, P–Ag 9.1 per nm² at 2.48–2.70 Å, Ir–Ag 3.0 per nm² at 2.85 Å", "structure": {"cell_A": [[8.117, 0.0, 0.0], [0.0, 8.117, 0.0], [0.0, 0.0, 60.48]], "symbols": "Ag Br Ag Br Ag Br Ag Br Ag Br Ag Br Ag Br Ag Br Ag Br Ag Br Ag Br Ag Br Ag Br Ag Br Ag Br Ag Br Ag Br Ag Br Ag Br Ag Br Ag Br Ag Br Ag Br Ag Br Ag Br Ag Br Ag Br Ag Br Ag Br Ag Br Ag Br Ag Br P P P P P P Ir Ir Ir Ir P P P P P P P P P P P P Ir Ir Ir Ir P P P P P P P P P P P P Ir Ir Ir Ir P P P P P P P P P P P P Ir Ir Ir Ir P P P P P P P P P P P P Ir Ir Ir Ir P P P P P P P P P P P P Ir Ir Ir Ir P P P P P P", "substrate_atoms": 64, "positions_from_the_learned_potential_A": [[2.03, 2.05, 7.57], [8.11, 0.02, 7.27], [0.01, 0.01, 10.13], [2.04, 2.04, 10.35], [2.03, 2.03, 13.16], [0.0, 0.0, 13.16], [0.0, 0.0, 16.03], [2.03, 2.03, 16.03], [2.03, 2.03, 18.9], [0.0, 0.0, 18.9], [0.0, 0.0, 21.77], [2.03, 2.03, 21.77], [2.02, 2.16, 24.68], [0.02, 0.02, 24.7], [0.27, 8.11, 27.54], [2.04, 2.11, 27.41], [2.03, 6.1, 7.57], [8.11, 4.08, 7.27], [0.01, 4.07, 10.13], [2.04, 6.1, 10.35], [2.03, 6.09, 13.16], [0.0, 4.06, 13.16], [0.0, 4.06, 16.03], [2.03, 6.09, 16.03], [2.03, 6.09, 18.9], [0.0, 4.06, 18.9], [0.0, 4.06, 21.77], [2.03, 6.09, 21.77], [2.05, 5.9, 24.52], [8.01, 3.99, 24.59], [8.04, 4.84, 28.68], [2.04, 5.65, 27.21], [6.09, 2.05, 7.57], [4.05, 0.02, 7.27], [4.06, 0.01, 10.13], [6.09, 2.04, 10.35], [6.09, 2.03, 13.16], [4.06, 0.0, 13.16], [4.06, 0.0, 16.03], [6.09, 2.03, 16.03], [6.09, 2.03, 18.9], [4.06, 0.0, 18.9], [4.06, 0.0, 21.77], [6.09, 2.03, 21.77], [6.1, 1.94, 24.77], [4.03, 0.01, 24.69], [3.82, 0.03, 27.54], [6.11, 2.3, 28.06], [6.09, 6.1, 7.57], [4.05, 4.08, 7.27], [4.06, 4.07, 10.13], [6.09, 6.1, 10.35], [6.09, 6.09, 13.16], [4.06, 4.06, 13.16], [4.06, 4.06, 16.03], [6.09, 6.09, 16.03], [6.09, 6.09, 18.9], [4.06, 4.06, 18.9], [4.06, 4.06, 21.77], [6.09, 6.09, 21.77], [6.08, 6.05, 24.62], [4.18, 3.97, 24.59], [4.16, 4.81, 28.67], [6.08, 6.43, 27.36], [1.04, 0.65, 53.21], [3.06, 0.65, 53.2], [6.12, 4.71, 51.9], [6.11, 2.58, 51.94], [3.08, 3.66, 51.61], [1.03, 3.66, 51.6], [4.12, 5.63, 51.12], [0.03, 1.63, 51.22], [4.08, 1.63, 51.23], [8.11, 5.63, 51.12], [5.0, 7.71, 50.43], [7.22, 7.7, 50.43], [2.06, 6.58, 50.44], [2.06, 0.76, 50.39], [4.93, 4.79, 49.23], [7.28, 2.52, 49.24], [4.95, 2.52, 49.24], [7.3, 4.78, 49.22], [2.06, 0.78, 48.14], [2.06, 6.55, 48.17], [7.24, 7.73, 48.09], [4.99, 7.73, 48.09], [0.03, 1.64, 47.26], [4.09, 5.7, 47.26], [0.03, 5.69, 47.26], [4.09, 1.64, 47.26], [0.93, 3.67, 46.44], [3.18, 3.66, 46.44], [6.11, 2.48, 46.39], [6.12, 4.86, 46.39], [0.88, 0.74, 45.27], [3.23, 6.59, 45.27], [0.87, 6.61, 45.27], [3.25, 0.72, 45.27], [6.12, 4.85, 44.15], [6.11, 2.48, 44.16], [3.18, 3.66, 44.1], [0.93, 3.67, 44.1], [4.09, 5.7, 43.28], [0.03, 1.64, 43.28], [4.09, 1.64, 43.28], [0.03, 5.69, 43.28], [4.99, 7.72, 42.46], [7.24, 7.72, 42.46], [2.05, 6.54, 42.4], [2.06, 0.8, 42.4], [4.94, 4.8, 41.29], [7.29, 2.53, 41.28], [4.93, 2.55, 41.29], [7.31, 4.78, 41.28], [2.06, 0.79, 40.17], [2.05, 6.54, 40.17], [7.24, 7.72, 40.11], [4.99, 7.73, 40.12], [0.03, 1.64, 39.29], [4.09, 5.7, 39.29], [0.03, 5.69, 39.29], [4.09, 1.64, 39.29], [0.93, 3.67, 38.47], [3.18, 3.66, 38.47], [6.11, 2.48, 38.42], [6.12, 4.86, 38.42], [0.88, 0.74, 37.3], [3.23, 6.59, 37.3], [0.87, 6.61, 37.3], [3.25, 0.72, 37.3], [6.12, 4.85, 36.18], [6.11, 2.48, 36.18], [3.18, 3.66, 36.13], [0.93, 3.67, 36.13], [4.09, 5.7, 35.31], [0.03, 1.64, 35.31], [4.09, 1.64, 35.31], [0.03, 5.69, 35.31], [4.99, 7.72, 34.53], [7.24, 7.72, 34.53], [2.06, 6.54, 34.45], [2.06, 0.79, 34.46], [4.92, 4.8, 33.29], [7.31, 2.54, 33.29], [4.92, 2.55, 33.3], [7.31, 4.8, 33.29], [2.06, 0.76, 32.24], [2.06, 6.56, 32.23], [7.22, 7.71, 32.2], [5.01, 7.71, 32.2], [0.03, 1.55, 31.36], [4.08, 5.75, 31.36], [0.04, 5.74, 31.36], [4.08, 1.56, 31.36], [1.01, 3.63, 30.74], [3.1, 3.63, 30.74], [6.11, 2.41, 30.48], [6.12, 4.75, 30.49], [3.22, 7.79, 29.9], [0.89, 7.79, 29.9]], "relaxed_positions_A": [[2.03, 2.05, 7.57], [8.11, 0.02, 7.27], [0.01, 0.01, 10.13], [2.04, 2.04, 10.35], [2.03, 2.03, 13.16], [0.0, 0.0, 13.16], [0.0, 0.0, 16.03], [2.03, 2.03, 16.03], [2.03, 2.03, 18.9], [0.0, 0.0, 18.9], [0.0, 0.0, 21.77], [2.03, 2.03, 21.77], [2.04, 2.12, 24.66], [-0.0, 0.01, 24.72], [0.26, 8.13, 27.5], [2.04, 2.09, 27.41], [2.03, 6.1, 7.57], [8.11, 4.08, 7.27], [0.01, 4.07, 10.13], [2.04, 6.1, 10.35], [2.03, 6.09, 13.16], [0.0, 4.06, 13.16], [0.0, 4.06, 16.03], [2.03, 6.09, 16.03], [2.03, 6.09, 18.9], [0.0, 4.06, 18.9], [0.0, 4.06, 21.77], [2.03, 6.09, 21.77], [2.04, 5.95, 24.52], [8.03, 3.98, 24.6], [8.04, 4.82, 28.68], [2.04, 5.64, 27.23], [6.09, 2.05, 7.57], [4.05, 0.02, 7.27], [4.06, 0.01, 10.13], [6.09, 2.04, 10.35], [6.09, 2.03, 13.16], [4.06, 0.0, 13.16], [4.06, 0.0, 16.03], [6.09, 2.03, 16.03], [6.09, 2.03, 18.9], [4.06, 0.0, 18.9], [4.06, 0.0, 21.77], [6.09, 2.03, 21.77], [6.09, 1.98, 24.67], [4.07, 0.0, 24.72], [3.83, 0.03, 27.5], [6.1, 2.33, 28.09], [6.09, 6.1, 7.57], [4.05, 4.08, 7.27], [4.06, 4.07, 10.13], [6.09, 6.1, 10.35], [6.09, 6.09, 13.16], [4.06, 4.06, 13.16], [4.06, 4.06, 16.03], [6.09, 6.09, 16.03], [6.09, 6.09, 18.9], [4.06, 4.06, 18.9], [4.06, 4.06, 21.77], [6.09, 6.09, 21.77], [6.09, 6.05, 24.56], [4.16, 3.98, 24.6], [4.17, 4.82, 28.68], [6.1, 6.27, 27.32], [1.04, 0.66, 53.24], [3.05, 0.66, 53.24], [6.11, 4.72, 51.94], [6.11, 2.59, 51.98], [3.08, 3.67, 51.64], [1.03, 3.66, 51.64], [4.12, 5.64, 51.16], [0.03, 1.64, 51.26], [4.07, 1.64, 51.26], [8.1, 5.64, 51.15], [5.0, 7.71, 50.47], [7.22, 7.71, 50.47], [2.05, 6.59, 50.48], [2.05, 0.77, 50.42], [4.93, 4.79, 49.26], [7.27, 2.53, 49.28], [4.94, 2.53, 49.28], [7.29, 4.79, 49.26], [2.05, 0.79, 48.18], [2.05, 6.56, 48.21], [7.24, 7.74, 48.13], [4.99, 7.74, 48.13], [0.02, 1.65, 47.3], [4.08, 5.71, 47.3], [0.02, 5.7, 47.3], [4.08, 1.65, 47.3], [0.92, 3.67, 46.48], [3.18, 3.67, 46.48], [6.11, 2.49, 46.42], [6.12, 4.87, 46.42], [0.88, 0.75, 45.31], [3.23, 6.6, 45.31], [0.86, 6.62, 45.31], [3.24, 0.73, 45.31], [6.12, 4.86, 44.19], [6.11, 2.49, 44.19], [3.18, 3.67, 44.13], [0.92, 3.68, 44.14], [4.08, 5.7, 43.31], [0.02, 1.65, 43.31], [4.08, 1.65, 43.31], [0.02, 5.7, 43.31], [4.98, 7.73, 42.49], [7.24, 7.73, 42.49], [2.05, 6.55, 42.44], [2.06, 0.81, 42.44], [4.94, 4.81, 41.32], [7.29, 2.54, 41.32], [4.92, 2.56, 41.32], [7.3, 4.79, 41.32], [2.06, 0.8, 40.2], [2.05, 6.55, 40.21], [7.24, 7.73, 40.15], [4.98, 7.73, 40.15], [0.02, 1.65, 39.33], [4.08, 5.71, 39.33], [0.02, 5.7, 39.33], [4.08, 1.65, 39.33], [0.92, 3.67, 38.51], [3.18, 3.67, 38.51], [6.11, 2.49, 38.45], [6.12, 4.87, 38.45], [0.88, 0.75, 37.34], [3.23, 6.6, 37.33], [0.86, 6.62, 37.34], [3.24, 0.73, 37.34], [6.12, 4.86, 36.22], [6.11, 2.49, 36.22], [3.18, 3.67, 36.16], [0.92, 3.68, 36.17], [4.08, 5.7, 35.34], [0.02, 1.65, 35.34], [4.08, 1.65, 35.34], [0.02, 5.7, 35.34], [4.99, 7.73, 34.56], [7.24, 7.73, 34.56], [2.05, 6.55, 34.47], [2.05, 0.79, 34.49], [4.93, 4.81, 33.33], [7.29, 2.56, 33.33], [4.93, 2.56, 33.33], [7.3, 4.81, 33.33], [2.05, 0.78, 32.25], [2.05, 6.59, 32.21], [7.22, 7.73, 32.23], [5.0, 7.73, 32.23], [0.02, 1.57, 31.39], [4.1, 5.76, 31.37], [0.01, 5.76, 31.37], [4.09, 1.57, 31.39], [1.01, 3.63, 30.74], [3.09, 3.64, 30.75], [6.11, 2.39, 30.48], [6.11, 4.83, 30.55], [3.21, 7.82, 29.88], [0.89, 7.82, 29.88]], "largest_force_eV_per_A": 0.039}, "notes_on_the_results": {"warnings": ["Alone, the slab of IrP₃ has states deep in its gap, as a face that isn't fully reconstructed does. Its bare levels, the dipole and the work may therefore be far from a real surface's, and so may the line-up where the crystals hardly bond.", "The joined cell has next to no gap in r²SCAN, so the offsets depend on how the states there are filled.", "The joined cell has rearranged, moving an atom of Ag in AgBr by 1.4 Å and an atom of P in IrP₃ by 1.3 Å, and another search could end elsewhere.", "Alone, the slab of IrP₃ has rearranged, moving an atom of P by 1.3 Å, much as in the joined cell. Its bare levels are that slab's, and the work is measured against it."]}, "run_times": ["structure search with the learned potential PET-MAD and D3 (160 atoms): 472 s on 16 vCPUs (AMD EPYC).", "r²SCAN+rVV10 potentials and edges of a bulk crystal in our DFT code, 2 runs (2 to 16 atoms): 5 s each on 16 vCPUs (AMD EPYC).", "HSE06 band edges of a bulk crystal in our DFT code, 2 runs (2 to 16 atoms): 5 to 12 s each on 16 vCPUs (AMD EPYC).", "r²SCAN+rVV10 relaxation of a slab in our DFT code, 3 runs (64 to 160 atoms): 95 to 526 s each on 16 vCPUs (Intel Xeon).", "r²SCAN+rVV10 single point of a slab in our DFT code, 3 runs (64 to 160 atoms): 72 to 866 s each on 16 vCPUs (Intel Xeon)."]}